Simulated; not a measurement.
{"formula": "Fr2KCuF6", "space_group": "Fm-3m", "property": "effective masses", "method": {"name": "r²SCAN without spin–orbit coupling or phonons, as the bare bands' conductivity masses, averaged over each edge's carriers at 300 K", "program": "The DFT code and BoltzTraP2 26.3.1"}, "notes": ["The distance to the next band is the least at one k-point, among the states within 0.1 eV of the edge.", "The masses are averaged over magnetic domains.", "Spin–orbit coupling on its heavy atoms can change the masses markedly.", "The moments are held in their order, which a real crystal may have lost at 300 K. Another order, even of nearly the same energy, can halve or double a heavy mass.", "Values are capped at 50 mₑ. A heavier mass is only rough, and the interpolation's noise can make it far too light.", "The remaining notes are on the crystal's structure and ground state.", "Nearly all the compounds of Fr from which the hull is built are copies of like elements' compounds, so a missing competing phase is likelier than usual.", "r²SCAN can choose the wrong magnetic order, or give one to a crystal that really has none."], "caution": "Some of these results are doubtful; see the notes after them.", "values": {"electron_mass_mₑ": "over 50", "electron_density_of_states_mass_mₑ": 30, "effective_density_of_conduction_states_at_300_K_per_cm3": 4.1e+21, "distance_to_the_next_conduction_band_of_its_spin_eV": 0.0, "hole_mass_mₑ": "over 50", "hole_density_of_states_mass_mₑ": 38, "effective_density_of_valence_states_at_300_K_per_cm3": 5.9e+21, "distance_to_the_next_valence_band_of_its_spin_eV": 0.0}, "structure": {"cell": {"a": 9.057}, "sites": [["Fr", "8c", 0.25, 0.25, 0.25], ["K", "4a", 0, 0, 0], ["Cu", "4b", 0.5, 0.5, 0.5], ["F", "24e", 0.2894, 0, 0]], "relaxed_in": "r²SCAN", "starting_structure": "a guess, made by putting other elements into another crystal's structure, with its cell estimated from like compounds, by learned potentials and a fit to DFT's volumes"}, "ground_state": {"method": "r²SCAN", "program": "dft", "energy_above_hull_meV_per_atom": 0, "magnetic_order": "antiferromagnetic"}, "notes_on_the_results": {"notes": ["Electrons: 110 mₑ in all directions. Their density-of-states mass, with all bands and valleys, is 30.0 mₑ. At the edge's own wavevector, the next band of its spin lies 0.05 eV higher. Among the states within 0.1 eV of the edge, that vertical distance falls to zero.", "Holes: 170 mₑ in all directions. Their density-of-states mass, with all bands and valleys, is 38.2 mₑ. At the edge's own wavevector, the next band of its spin lies 0.04 eV lower. Among the states within 0.1 eV of the edge, that vertical distance falls to zero.", "The gap of these bands, 2.30 eV, is well under HSE06's, 4.26, but HSE06 can overstate the gaps of such compounds, so either may be the nearer.", "The magnetic cell is twice as large as the crystal's primitive cell. That folds the bands, so the next band can be the same one, brought from another wavevector.", "The remaining notes are on the crystal's structure and ground state.", "Without a U, the gap in r²SCAN of a compound with moments on an open d shell can be several times too narrow."], "on_the_method": {"known_error": "We have no test on magnets or on bands as narrow as its electrons' and holes', whose masses depend strongly on the functional, and whose real carriers often hop as small polarons."}}, "run_times": {"this_property": ["r²SCAN single point with band energies, 4 runs (20 atoms, 108 k-points, spin-polarised): from 15 s (bands at 32 k-points) to 3.3 min (bands at 320 k-points) on 16 vCPUs, summing to 5.7 min.", "BoltzTraP2, band interpolation and Boltzmann transport (20 atoms, 18 bands, 28 irreducible k-points): 5 s on 4 vCPUs (AMD EPYC).", "Together these used 92 vCPU-minutes."]}}